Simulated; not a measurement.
{"property": "cleavage with guests", "host": "Ru", "host_structure": "hcp", "plane": "(0 0 0 1)", "guest": "Au on Ru sites", "coverage": "3.95 per nm², which is 1 in 4 of the plane's own cells", "series": ["The cleavage of hcp Ru on (0 0 0 1), with guests on Ru sites, 1 in 4 cells", "The cleavage of hcp Ru on (0 0 0 1), with Au on Ru sites"], "definition": "The guests lie in an ordered sheet at the cut. The work of separation is the energy to part the crystal at a cut, per unit area, and so is the sum of the two new faces' energies. The rigid one moves the two sides apart with no atom relaxed, and the traction is its slope with the opening. The relaxed work's change for each guest is the guest's energy on the new face less that in the crystal, which is the segregation energy in Rice and Wang's theory of embrittlement. A negative one weakens the crystal. The number of guests is fixed, as in a fast fracture, and every cell is neutral. The relaxed work takes them from their lowest form in the crystal to their lowest on a face, and the rigid one parts the crystal as it has relaxed around them. The rigid values are those of one cut. The cut one layer further along, or one that leaves the guests on the other half, can be weaker. Other defects of the same atoms in the crystal, such as an interstitial guest beside a vacancy, weren't searched, and may be lower. The z axis is the plane's normal, so a slab's upper face is (0 0 0 1).", "method": "r²SCAN in VASP 6.6.1 (a patched build), on 32 sites that are 17.0 Å thick, in a cell of 5.41 × 5.41 Å at 60°, with about 12.5 Å of vacuum once they're apart. The learned potential PET-MAD ranked the plane's cuts, of which r²SCAN's lowest was taken, and searched the clean faces for a reconstruction in this cell. It then relaxed the guest from the faces' outermost Ru sites, and from each sort of Ru site in the crystal, in 22 relaxations. r²SCAN relaxed the lowest forms, and every value and structure here is DFT's. In the crystal the plane's lattice and the cell's lean were held, and its height relaxed on the coarser mesh, so the traction at no opening isn't quite zero. The guest was given no moment of its own in its relaxations. In the guest's relaxations, the host's own atoms were given moments only on a face whose clean form has some. Proposed forms in which a layer peels off, or a whole dense plane of a clean face slides onto other sites, were left out, since in a metastable crystal they begin another phase. The slab's middle, with 8 of its atoms, was held as in the crystal. The rest was relaxed on 25 k-points, and the energy is on 75 k-points, with Methfessel–Paxton smearing of 0.16 eV and, where its faces differ, a dipole correction. A relaxation had that only if the slab has a gap and its two vacuum levels differ by over 1 eV. The closed cell has the same points in the plane, and its cut was opened by lengthening its third vector, with fewer points along that as it opens, which can move the curve's tail by up to 3% of the work. All values are from plane waves to 600 eV and the PAW datasets Ru_sv_GW and Au_sv_GW. Stresses were corrected for the basis's Pulay stress. Moments, parallel on each face, were tried on any d elements among the atoms that lose bonds. A magnetic state is given if it's over 4 meV lower, so where moments are just setting in, a traction can be too high by a few per cent of the peak. PBEsol, RPBE and r²SCAN+rVV10 repeated the key energies, and the traction at r²SCAN's peak, as single points on its structures, strained to their own lattices, but for r²SCAN+rVV10, which is on r²SCAN's. The other functionals had the starting moments of r²SCAN's magnetic states, and tried no others. Bader's charges are from critic2. Neighbours are listed out to 3.22 Å, or to 1.22 times the nearest one's distance if that is more, and gaps are those on the k-mesh. There is no spin–orbit coupling, zero-point motion or temperature.", "known_errors": "On the cases calculated so far, the main method missed its check against published measurements, most of them taken from abstracts or at second hand: against solutes' measured enthalpies of segregation to elements' surfaces, the sign was right in 63 of 69. The size was off by 85% (0.33 eV) at the median of 30, and typically 1.7 times the measured one, and the order was right in 87% of the pairs whose measurements differ by over 30%. In a few tests, a finer k-mesh, a thicker slab or single points in a second code, our DFT code, moved a guest's change in the relaxed work by about 0.01 eV, or under 1% of its cell's work. A harder search of 9 random cases moved none by over 0.01 eV. Those forms are included, but a face, or a guest on a site, may have a lower one too. The changes in the rigid work and the traction depend far more on the guest's form, and on how it lies to the cut: with N in AlN, two equally low forms give the first as 0.0 and −1.0 eV. ", "change_in_the_relaxed_work_eV_per_guest": {"r2SCAN": -1.73, "PBEsol": -1.69, "RPBE": -1.67, "r2SCAN+rVV10": -1.71}, "agreement_on_that_change": "The methods agree on the sign. They span 0.06 eV, or 4% of their mean size.", "change_in_the_relaxed_work_percent": {"r2SCAN": -19.1, "PBEsol": -17.6, "RPBE": -21.3, "r2SCAN+rVV10": -16.5}, "change_in_the_rigid_work_eV_per_guest": {"r2SCAN": -1.61, "PBEsol": -1.58, "RPBE": -1.53, "r2SCAN+rVV10": -1.62}, "change_in_the_peak_traction_percent": {"r2SCAN": -14.3, "PBEsol": -12.6, "RPBE": -14.9, "r2SCAN+rVV10": -13.3}, "agreement_on_the_traction's_change": "The methods agree on the sign. They span 2.3 percentage points, or 17% of their mean size.", "relaxed_work_of_separation_J_per_m2": {"with_guests": {"r2SCAN": 4.64, "PBEsol": 5.05, "RPBE": 3.83, "r2SCAN+rVV10": 5.45}, "clean": {"r2SCAN": 5.74, "PBEsol": 6.12, "RPBE": 4.87, "r2SCAN+rVV10": 6.53}}, "peak_traction_GPa": {"with_guests": {"r2SCAN": 34.0, "PBEsol": 36.8, "RPBE": 29.7, "r2SCAN+rVV10": 36.4}, "clean": {"r2SCAN": 39.6, "PBEsol": 42.1, "RPBE": 34.9, "r2SCAN+rVV10": 42.0}}, "cut": {"bonds_broken_in_the_cell": "12 Ru–Ru of 2.64 Å", "outermost_atoms": "4 Ru on both faces", "gap_between_its_atomic_planes_ang": 2.13}, "perfect_crystal_r2SCAN": {"space_group": "P6_3/mmc (194)", "conventional_cell_to_which_the_indices_refer": {"a_ang": 2.704, "c_ang": 4.26, "gamma": 120.0}, "atoms": [{"element": "Ru", "neighbours_ang": "6 Ru at 2.641, 6 Ru at 2.704", "bader_charge_e": 0.0}]}, "guest_in_the_crystal_r2SCAN": {"distance_from_the_cut's_middle_ang": 1.11, "neighbours_ang": "6 Ru at 2.704, 6 Ru at 2.720", "bader_charge_e": -0.48, "expansion_along_the_normal_on_the_coarser_mesh_ang": 0.04, "that_on_the_finer_mesh_estimated_from_its_remaining_stress_ang": 0.1, "starts_on_the_coarser_mesh": [{"start": "one of the search's", "ended": "as the one given"}], "structure": {"cell_ang": [[5.408, 0.0, 0.0], [2.704, 4.684, 0.0], [0.0, 0.0, 17.086]], "atoms_ang": ["Ru -1.352 -0.798 1.147", "Ru -1.352 0.781 3.226", "Ru -1.352 -0.782 5.351", "Ru -1.352 0.781 7.475", "Ru -1.352 -0.782 9.599", "Ru -1.352 0.781 11.724", "Ru -1.352 -0.798 13.803", "Ru 0.015 1.570 1.147", "Ru -0.005 3.125 3.228", "Ru 0.001 1.562 5.351", "Ru 0.000 3.122 7.475", "Ru 0.001 1.562 9.599", "Ru -0.005 3.125 11.723", "Ru 0.015 1.570 13.803", "Ru 0.003 3.121 16.018", "Ru 1.352 -0.781 1.076", "Ru 1.352 0.775 3.228", "Ru 1.352 -0.781 5.343", "Ru 1.352 0.781 7.475", "Ru 1.352 -0.781 9.608", "Ru 1.352 0.775 11.723", "Ru 1.352 -0.781 13.874", "Ru 1.352 0.784 16.018", "Ru 2.689 1.570 1.147", "Ru 2.709 3.125 3.228", "Ru 2.703 1.562 5.351", "Ru 2.704 3.122 7.475", "Ru 2.703 1.562 9.599", "Ru 2.709 3.125 11.723", "Ru 2.689 1.570 13.803", "Ru 2.701 3.121 16.018", "Au -1.352 0.781 16.018"]}}, "guest_on_a_face_r2SCAN": {"face": "upper", "height_over_the_host's_outermost_atom_ang": 0.31, "neighbours_ang": "6 Ru at 2.722, 3 Ru at 2.855", "bader_charge_e": -0.47, "work_function_eV": {"upper_face": 5.09, "lower_face": 5.0}, "starts_on_the_coarser_mesh": [{"start": "one of the search's", "ended": "as the one given"}], "structure": {"cell_ang": [[5.408, 0.0, 0.0], [2.704, 4.684, 0.0], [0.0, 0.0, 27.4]], "atoms_ang": ["Ru -1.351 -0.785 6.336", "Ru -1.351 0.780 8.388", "Ru -1.351 -0.781 10.514", "Ru -1.351 0.780 12.641", "Ru -1.351 -0.781 14.771", "Ru -1.351 0.780 16.902", "Ru -1.351 -0.770 18.994", "Ru 0.005 1.563 6.336", "Ru 0.000 3.123 8.378", "Ru 0.001 1.561 10.514", "Ru 0.001 3.122 12.641", "Ru 0.001 1.561 14.771", "Ru -0.004 3.125 16.890", "Ru -0.009 1.556 18.994", "Ru -0.011 3.129 21.077", "Ru 1.353 -0.781 6.341", "Ru 1.353 0.779 8.378", "Ru 1.353 -0.781 10.523", "Ru 1.353 0.780 12.641", "Ru 1.353 -0.781 14.771", "Ru 1.353 0.775 16.890", "Ru 1.353 -0.781 19.040", "Ru 1.353 0.767 21.077", "Ru 2.701 1.563 6.336", "Ru 2.706 3.123 8.378", "Ru 2.705 1.561 10.514", "Ru 2.705 3.122 12.641", "Ru 2.705 1.561 14.771", "Ru 2.710 3.125 16.890", "Ru 2.715 1.556 18.994", "Ru 2.717 3.129 21.077", "Au -1.351 0.780 21.392"]}}, "clean_slab_r2SCAN": {"work_function_eV": 4.99, "largest_move_from_the_crystal's_sites_ang": 0.09}, "rigid_opening_with_guests_r2SCAN": {"columns": ["opening_ang", "energy_J_per_m2", "traction_GPa"], "rows": ["0 | 0.0 | 0.2", "0.25 | 0.427 | 28.3", "0.45 | 1.058 | 33.7", "0.51 | 1.26 | 34.0", "0.65 | 1.727 | 33.1", "0.9 | 2.5 | 28.6", "1.4 | 3.641 | 17.4", "2.2 | 4.501 | 6.02", "apart | 4.899 | –"]}, "rigid_opening_clean_r2SCAN": {"columns": ["opening_ang", "energy_J_per_m2", "traction_GPa"], "rows": ["0 | 0.0 | 0.15", "0.25 | 0.514 | 33.9", "0.45 | 1.261 | 39.5", "0.5 | 1.456 | 39.6", "0.65 | 2.04 | 38.6", "0.9 | 2.95 | 34.0", "1.4 | 4.334 | 21.6", "2.2 | 5.421 | 7.57", "apart | 5.916 | –"]}, "run_times": ["r²SCAN relaxation of the crystal, in VASP (2 atoms): 491 s on 16 vCPUs (AMD EPYC).", "a search of cuts and their faces on the learned potential PET-MAD (8 atoms): 147 s on 16 vCPUs (AMD EPYC).", "r²SCAN relaxation of a slab, in VASP (8 atoms): 353 s on 16 vCPUs (AMD EPYC).", "r²SCAN trial of moments, in VASP (8 atoms): 485 s on 16 vCPUs (AMD EPYC).", "r²SCAN relaxation of a slab, from a shake, in VASP (8 atoms): 817 s on 16 vCPUs (AMD EPYC).", "a search of faces in a wider cell on the learned potential PET-MAD (32 atoms): 318 s on 16 vCPUs (AMD EPYC).", "r²SCAN relaxation of a slab, in VASP, 2 runs (32 atoms): 569 to 1,940 s each on 32 vCPUs (AMD EPYC).", "r²SCAN trial of moments, in VASP (32 atoms): 3,075 s on 32 vCPUs (AMD EPYC).", "r²SCAN relaxation of a slab, from a shake, in VASP (32 atoms): 7,187 s on 32 vCPUs (AMD EPYC).", "a search of a guest's sites on the learned potential PET-MAD (32 atoms): 84 s on 16 vCPUs (Intel Xeon).", "r²SCAN single point of the closed cell, in VASP, 3 runs (32 atoms): 388 to 1,491 s each on 32 vCPUs (AMD EPYC, Intel Xeon).", "r²SCAN single point of a slab, in VASP, 4 runs (32 atoms): 1,122 to 3,740 s each on 32 vCPUs (AMD EPYC, Intel Xeon).", "r²SCAN single point of a partly opened cut, in VASP, 14 runs (32 atoms): 675 to 3,461 s each on 32 vCPUs (AMD EPYC, Intel Xeon).", "PBEsol relaxation of the crystal, in VASP (2 atoms): 73 s on 16 vCPUs (AMD EPYC).", "PBEsol single point of the closed cell, in VASP, 2 runs (32 atoms): 603 to 684 s each on 32 vCPUs (AMD EPYC).", "PBEsol single point of a slab, in VASP, 4 runs (32 atoms): 513 to 733 s each on 32 vCPUs (AMD EPYC, Intel Xeon).", "PBEsol single point of a partly opened cut, in VASP, 2 runs (32 atoms): 635 to 1,165 s each on 32 vCPUs (AMD EPYC).", "RPBE relaxation of the crystal, in VASP (2 atoms): 80 s on 16 vCPUs (AMD EPYC).", "RPBE single point of the closed cell, in VASP, 2 runs (32 atoms): 591 to 912 s each on 32 vCPUs (AMD EPYC).", "RPBE single point of a slab, in VASP, 4 runs (32 atoms): 513 to 818 s each on 32 vCPUs (AMD EPYC).", "RPBE single point of a partly opened cut, in VASP, 2 runs (32 atoms): 788 to 924 s each on 32 vCPUs (AMD EPYC).", "r²SCAN+rVV10 single point of the closed cell, in VASP, 2 runs (32 atoms): 766 to 1,116 s each on 32 vCPUs (AMD EPYC, Intel Xeon).", "r²SCAN+rVV10 single point of a slab, in VASP, 4 runs (32 atoms): 769 to 1,890 s each on 32 vCPUs (AMD EPYC).", "r²SCAN+rVV10 single point of a partly opened cut, in VASP, 2 runs (32 atoms): 1,137 to 1,291 s each on 32 vCPUs (AMD EPYC, Intel Xeon).", "r²SCAN relaxation of the crystal with its guest, in VASP (32 atoms): 2,055 s on 32 vCPUs (AMD EPYC)."]}